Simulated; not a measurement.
{"series": "Adsorption of the compounds MCl5 on bare α-Al₂O₃(0001)", "what_changes": "the central atom M", "about": "These values are gathered from the members' own records, and the series may have further members that aren't given here. A pair of members is compared in the methods that have both. The methods disagree on it if two put it in opposite orders, each by more than any stated margin, and it's otherwise too close to tell if one is within that margin. Signs are counted likewise. A percentage is null where the mean size is within the margin. Agreement between methods doesn't show that they're right.", "quantities": [{"quantity": "adsorption energy, in eV", "methods_and_checks": ["Plane-wave PAW DFT, with one adsorbate in a periodic slab's cell. A learned potential proposed the poses, r²SCAN+rVV10 relaxed the best, and the other functionals took its lowest structure, which they relaxed again on metals and left as it was elsewhere, so another form may be lower in them. Each value is for the lowest structure found in which the adsorbate stays whole, counted from the clean slab and the free adsorbate, and is negative for binding. A member that reacted in every start, or in effect in its lowest structure, is missing. Reactions weren't searched for and no barrier was calculated, so a member with no remark on a lower product may be only metastable too. Members can also differ in their cell, as each one's coverage shows, and unlike surfaces in their slab's thickness and in how fully they're ended."], "members": [{"member": "NbCl5", "note": "0.7 per nm²; Nb bonded to the surface's O at 2.13 Å; the search also met a lower product of a reaction, at -4.01 eV in r²SCAN+rVV10; its class is unchecked against measurements", "r²SCAN+rVV10": -3.01, "rev-vdW-DF2": -2.72, "RPBE-D3": -2.59, "HSE06-D3": -3.29, "ωB97M-V": -3.13}, {"member": "MoCl5", "note": "0.7 per nm²; Mo bonded to the surface's O at 1.77 Å, with 1 Mo–Cl bond much stretched, with 2 Al–O bonds of the slab opened; the search also met a lower product of a reaction, at -3.15 eV in r²SCAN+rVV10; its class is unchecked against measurements; its own record has a doubt", "r²SCAN+rVV10": -3.12, "rev-vdW-DF2": -2.9, "RPBE-D3": -3.23, "HSE06-D3": -3.32, "ωB97M-V": -3.2}, {"member": "TaCl5", "note": "0.7 per nm²; Ta bonded to the surface's O at 2.12 Å; its class is unchecked against measurements", "r²SCAN+rVV10": -2.98, "rev-vdW-DF2": -2.69, "RPBE-D3": -2.41, "HSE06-D3": -3.32, "ωB97M-V": -3.16}, {"member": "WCl5", "note": "0.7 per nm²; W bonded to the surface's O at 1.79 Å, with 2 Al–O bonds of the slab opened; the search also met a lower product of a reaction, at -3.41 eV in r²SCAN+rVV10; its class is unchecked against measurements", "r²SCAN+rVV10": -3.15, "rev-vdW-DF2": -2.93, "RPBE-D3": -3.07, "HSE06-D3": -3.29, "ωB97M-V": -3.22}], "agreement": {"margin": 0.05, "all methods": {"on_each_member's_sign": {"agree": 4, "disagree": 0}, "on_each_pair's_order": {"agree": 0, "disagree": 0, "too_close_to_tell": 6}}, "rev-vdW-DF2 against r²SCAN+rVV10": {"on_each_member's_sign": {"agree": 4, "disagree": 0}, "on_each_pair's_order": {"agree": 4, "disagree": 0, "too_close_to_tell": 2}, "mean_difference": 0.255, "mean_absolute_difference_as_percent_of_the_mean_size": 8.3, "mean_absolute_difference_in_changes_between_members_as_percent_of_their_mean_size": 45.2}, "RPBE-D3 against r²SCAN+rVV10": {"on_each_member's_sign": {"agree": 4, "disagree": 0}, "on_each_pair's_order": {"agree": 4, "disagree": 0, "too_close_to_tell": 2}, "mean_difference": 0.24, "mean_absolute_difference_as_percent_of_the_mean_size": 9.6, "mean_absolute_difference_in_changes_between_members_as_percent_of_their_mean_size": 383.9}, "HSE06-D3 against r²SCAN+rVV10": {"on_each_member's_sign": {"agree": 4, "disagree": 0}, "on_each_pair's_order": {"agree": 0, "disagree": 0, "too_close_to_tell": 6}, "mean_difference": -0.24, "mean_absolute_difference_as_percent_of_the_mean_size": 7.8, "mean_absolute_difference_in_changes_between_members_as_percent_of_their_mean_size": 109.7}, "ωB97M-V against r²SCAN+rVV10": {"on_each_member's_sign": {"agree": 4, "disagree": 0}, "on_each_pair's_order": {"agree": 3, "disagree": 0, "too_close_to_tell": 3}, "mean_difference": -0.113, "mean_absolute_difference_as_percent_of_the_mean_size": 3.7, "mean_absolute_difference_in_changes_between_members_as_percent_of_their_mean_size": 59.7}}}]}